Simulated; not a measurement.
{"property": "migration barrier, by several methods", "host": "GaAs", "host_structure": "zinc-blende", "defect": "interstitial Cu", "charge": 1, "unpaired_electrons": 0, "definition": "The highest point of the lowest path that was found on which the guest can travel without end in at least one direction, counted from the defect's lowest form (a form is a relaxed local minimum), at a fixed charge and spin. As for diffusion in equilibrium, the path needn't pass through that form, though a guest that starts there has to get out of it first. The guest may take a host atom's site while that atom stays beside it (within 3.3 Å for the lowest form, unless the path has a lower one, and about 4.7 Å on the way, or 0.3 Å more in the larger cell). It leaves out the energy to form the defect, and any trapping at others. That path is r²SCAN's, for travel in all three dimensions. A rough first look in r²SCAN tried the charges +2, +1 and 0, and set aside +2 and 0, for which it had no lowest form that held its carriers. This one was taken as the only one left. It needn't be the stable one at a given Fermi level.", "in_every_method": "The structures are r²SCAN's, in fixed supercells on the host's r²SCAN lattice, and the other methods' values are at those. A method shares the doubts of those that it builds on. There is no zero-point, thermal or spin–orbit term, and the two functionals have no added dispersion term. The values are for supercells with no spin polarisation, and a state with opposite moments on two parts of the defect can be lower. A charged cell has a uniform background, and no correction, which would nearly cancel in a barrier.", "check_against_measurements": "The measured barriers were of guests and vacancies, mostly in silicon, all under 2.1 eV, and none of a halogen. RPA+ and CCSD(T) came no nearer than r²SCAN. The search can miss a lower form or path, which no later method would mend, and a measured barrier can include trapping or be along a harder direction.", "methods": [{"method": "r²SCAN", "program": "dft", "how": "Plane-wave PAW DFT, on the host's r²SCAN lattice, with the supercell fixed and all atoms free. Forms were relaxed from many starts and joined by climbing-image elastic bands, in r²SCAN at 420 eV, in 64 sites with 2×2×2 k-points. The search then went on from its low forms and hops in 216 sites with one mean-value k-point. In all it took 49 relaxations and 34 bands in r²SCAN. r²SCAN's barrier is from single points on the deciding structures, at 520 eV with 2×2×2 k-points. Those runs were made earlier, and aren't among the times below.", "known_error": "It missed 20 measured barriers in covalent semiconductors by 0.11 eV on average (at worst 0.75 too low).", "barrier_eV": 0.22}, {"method": "HSE06", "program": "dft", "how": "r²SCAN's value, plus the change from r²SCAN to HSE06 in self-consistent single points, in 64 sites at 520 eV with 2×2×2 k-points.", "known_error": "It missed 20 measured barriers in covalent semiconductors by 0.14 eV on average (at worst 0.76 too low).", "barrier_eV": 0.21}, {"method": "RPA+ on r²SCAN's orbitals", "program": "dft", "how": "r²SCAN's value, plus the change from r²SCAN to exact exchange with random-phase correlation and a local short-range correction, evaluated once on r²SCAN's orbitals. That is for the whole cell of 64 sites at 500 eV, without the cores' correlation, at the one k-point (½, ½, 0).", "known_error": "It missed 19 measured barriers in covalent semiconductors by 0.11 eV on average (at worst 0.78 too low). Another k-point moved its change by up to 0.24 eV in a test with a small gap, and by 0.03 or less in four others.", "barrier_eV": 0.22, "each_run_with_its_scf": ["31.5 minutes on 32 vCPUs, with 26 GiB", "41.1 minutes on 32 vCPUs, with 26 GiB"]}, {"method": "RPA+ on HSE06's orbitals", "program": "dft", "how": "HSE06's value, plus the change from HSE06 to exact exchange with random-phase correlation and a local short-range correction, evaluated once on HSE06's orbitals. That is for the whole cell of 64 sites at 500 eV, without the cores' correlation, at the one k-point (½, ½, 0).", "known_error": "It missed 20 measured barriers in covalent semiconductors by 0.11 eV on average (at worst 0.77 too low). Other k-points moved its change by up to 0.05 eV in five hops in Si and Ge.", "barrier_eV": 0.22, "each_run_with_its_scf": ["42.6 minutes on 32 vCPUs, with 32 GiB", "39.4 minutes on 32 vCPUs, with 33 GiB"]}, {"method": "CCSD(T) embedded in RPA+", "program": "dft", "how": "The value in RPA+ on HSE06's orbitals, plus the change when coupled cluster with singles, doubles and perturbative triples replaces it for a region around the defect, in the same cell and at the same k-point. It keeps about 8 to 11 virtual natural orbitals for each occupied one, with an MP2 correction for more. The rest of the crystal stays in RPA+.", "known_error": "It missed 20 measured barriers in covalent semiconductors by 0.11 eV on average (at worst 0.73 too low). A larger region or more virtual orbitals moved it by up to 0.03 eV in five simple closed-shell hops.", "why_null": "It wasn't run, since a region of whole shells, with all the nearest neighbours of the atoms that change, would have over about 48 occupied orbitals, the limit that was set for these machines' memory.", "barrier_eV": null}], "structures": {"about": "r²SCAN's places in the smaller cell, in Å, of the atoms near the change, at the minimum and then at the saddle, where like atoms are paired by nearness. The saddle needn't lie beside the minimum, so the arrows needn't show a single hop, and an atom's periodic image may be nearer to the guest than the place that is shown.", "unit_cell_ang": [[5.667, 0.0, 0.0], [0.0, 5.667, 0.0], [0.0, 0.0, 5.667]], "supercell_ang": [[0.0, -11.334, 0.0], [-11.334, 0.0, 0.0], [0.0, 0.0, -11.334]], "atoms": ["Cu 0.00 0.00 0.00 → -1.38 1.41 1.39", "As -1.44 1.42 -1.45 → -1.41 1.39 -1.42", "As 1.46 1.42 1.45 → 1.43 1.39 1.42", "As -1.43 -1.47 1.44 → -1.41 -1.45 1.42", "As 1.45 -1.47 -1.44 → 1.43 -1.45 -1.42", "Ga 0.01 2.84 0.00 → 0.07 2.87 -0.06", "Ga -2.86 -0.03 0.00 → -2.88 -0.08 -0.05", "Ga 0.01 -0.03 2.88 → 0.06 -0.08 2.89", "Ga -2.83 2.81 2.84 → -2.87 2.85 2.89", "As -1.42 4.22 1.43 → -1.40 4.23 1.42", "As -4.24 1.40 1.43 → -4.25 1.39 1.42", "Ga 0.01 -0.03 -2.87 → 0.02 -0.04 -2.83", "As -1.42 1.40 4.26 → -1.41 1.39 4.26", "Ga 2.89 -0.03 0.00 → 2.84 -0.04 -0.01", "Ga 0.01 -2.91 0.00 → 0.02 -2.86 -0.01"]}, "run_times": ["r²SCAN single point, in the DFT code, 2 runs (65 atoms): 39 to 40 s each on 16 vCPUs (AMD EPYC).", "HSE06 single point, in the DFT code, 2 runs (65 atoms): 222 to 310 s each on 16 vCPUs (AMD EPYC, Intel Xeon).", "RPA+ single point on r²SCAN's orbitals, in the DFT code, 2 runs (65 atoms): 1,893 to 2,468 s each on 32 vCPUs (AMD EPYC).", "RPA+ single point on HSE06's orbitals, in the DFT code, 2 runs (65 atoms): 2,368 to 2,557 s each on 32 vCPUs (AMD EPYC)."]}